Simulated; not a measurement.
{"formula": "LaCoAl4Si2", "space_group": "P4/mmm", "property": "plasma frequency and Fermi velocity", "method": {"name": "r²SCAN", "program": "The DFT code and BoltzTraP2 26.3.1", "known_error": "In our tests on 28 metals, its plasma frequencies missed the measured ones by 13% in the median and were mostly too high, most of all in the magnets Fe and FeSn, at 1.7 and 2.6 times the measured."}, "notes": ["BoltzTraP2 interpolated the bands from 918 irreducible k-points. The sums over the Fermi surface are at 300 K, without spin–orbit coupling. The plasma frequency is Drude's, unscreened. All electrons are taken to have one mean free path λ, which isn't calculated. Correlations that make electrons heavier are left out."], "structure": {"cell": {"a": 4.152, "c": 8.054}, "sites": [["La", "1a", 0, 0, 0], ["Co", "1b", 0, 0, 0.5], ["Al", "4i", 0, 0.5, 0.3411], ["Si", "2h", 0.5, 0.5, 0.1444]], "relaxed_in": "r²SCAN", "starting_structure": "a guess, made by putting other elements into another crystal's structure, and relaxing or resizing it with learned potentials"}, "values": {"plasma_frequency_eV": 3.3, "rms_fermi_velocity_1e5_m_per_s": 5.92, "resistivity_times_mean_free_path_1e-16_ohm_m2": 28.7, "lowest_plasma_frequency_eV": 2.89, "highest_plasma_frequency_eV": 3.49, "resistivity_times_mean_free_path_along_best_axis_1e-16_ohm_m2": 26.7, "resistivity_times_mean_free_path_along_worst_axis_1e-16_ohm_m2": 33.8}, "ground_state": {"method": "r²SCAN", "program": "dft", "energy_above_hull_meV_per_atom": 0, "magnetic_order": "none"}, "notes_on_the_results": {"notes": ["The plasma frequency is 3.49 eV in the ab plane and 2.89 along c, with a root mean square of 3.30. On their own k-mesh, these sums have 0.21 states per eV and atom at the Fermi level.", "The resistivity times λ is 26.7 × 10⁻¹⁶ Ω m² in the ab plane and 33.8 along c, with a harmonic mean of 28.7."]}, "run_times": {"this_property": ["r²SCAN single point with band energies, 2 runs (8 atoms, 300 k-points): 14 s (bands at 65 k-points) and 16 s (bands at 147 k-points) on 4 vCPUs (AMD EPYC).", "r²SCAN single point with band energies, 5 runs (8 atoms, 300 k-points): from 8 s (bands at 354 k-points) to 15 s (bands at 918 k-points) on 16 vCPUs (AMD EPYC), summing to 53 s.", "BoltzTraP2, band interpolation and Boltzmann transport, 4 runs (8 atoms, 4 bands): from 5 s (65 irreducible k-points) to 11 s (918 irreducible k-points) on 4 vCPUs (AMD EPYC), summing to 29 s.", "Together these used 18 vCPU-minutes."]}}